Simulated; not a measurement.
{"formula": "La3MnGa3", "space_group": "C2/m", "property": "altermagnetism and spin splitting", "method": {"name": "r²SCAN", "program": "dft", "known_error": "Its classing of a given order agreed with a second analysis for all 137 antiferromagnets in our tests, so it is as sure as the calculated order and structure."}, "notes": ["These values belong to the calculated collinear order, which may well not be the real one, and another order would have others.", "In the calculated order, spins are opposed in all of the Mn–Mn pairs at 3.49 Å and in none at 4.59 Å. The real crystal's pattern can be another.", "The remaining notes are on the crystal's structure and ground state.", "r²SCAN can give a metal moments that are too large, or that the real one lacks, and can choose the wrong order."], "caution": "The crystal's structure or ground state is in some doubt; see the notes after the results.", "structure": {"cell": {"a": 11.33, "b": 4.593, "c": 14.919, "beta": 111.18}, "sites": [["La", "4i", 0.0301, 0, 0.3796], ["La", "4i", 0.0969, 0, 0.9182], ["La", "4i", 0.2546, 0, 0.2269], ["Mn", "4i", 0.2552, 0, 0.5896], ["Ga", "4i", 0.3728, 0, 0.459], ["Ga", "4i", 0.3928, 0, 0.9261], ["Ga", "4i", 0.4404, 0, 0.7648]], "relaxed_in": "r²SCAN", "starting_structure": "a guess, made by putting other elements into a known structure and scaling its cell"}, "values": {"is_altermagnet": false, "largest_spin_moment_within_a_sphere_μB": 3.99}, "ground_state": {"method": "r²SCAN", "program": "dft", "energy_above_hull_meV_per_atom": 19, "magnetic_order": "antiferromagnetic"}, "notes_on_the_results": {"notes": ["It isn't an altermagnet, since a translation takes one spin's atoms to the other's, which makes the two spins' bands the same at every k-point. None of the orders that were searched is one.", "The remaining notes are on the crystal's structure and ground state.", "The crystal's relaxation moved far from the starting structure.", "Against the structure on which the magnetic orders were first compared, the lowest one's relaxation strains the crystal by up to 1.6% and shifts atoms by up to 0.09 Å."]}}